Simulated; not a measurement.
{"formula": "Mg2Pt5Cu", "space_group": "I4/mmm", "property": "Bader charges", "method": {"name": "r²SCAN, with Bader's analysis of the density", "program": "our DFT code", "known_error": "In our tests on over 100 crystals, our DFT code's and VASP's mean charges of an element differed by 0.01 e in the median, and by about 0.3 e at most, in perchlorates, where our DFT code's match a calculation with all the electrons."}, "notes": ["Sites are numbered by element in the order of the structure's list, and are given only where an element's atoms differ by 0.05 e or more.", "A Bader charge is not an oxidation state: in a salt it's usually smaller, and in an alloy it also counts how the atoms share the space.", "Our own script averages the atoms' charges, and gives any maximum of the density on a bond between two like atoms of a non-metal or metalloid to those atoms.", "Electrons between the atoms, as in an electride, count as an atom's unless the density has a maximum there.", "The values leave out spin–orbit coupling."], "structure": {"cell": {"a": 5.572, "c": 7.637}, "sites": [["Mg", "4c", 0, 0.5, 0], ["Pt", "2a", 0, 0, 0], ["Pt", "8f", 0.25, 0.25, 0.25], ["Cu", "2b", 0, 0, 0.5]], "relaxed_in": "r²SCAN", "starting_structure": "a guess, made by putting other elements into another crystal's structure, and relaxing or resizing it with learned potentials"}, "values": {"mean_charges_e": {"Mg": 1.65, "Pt": -0.69, "Cu": 0.15}, "charges_of_unlike_sites_e": {"Pt1": -0.53, "Pt2": -0.73}, "mean_basin_volumes_Å3": {"Mg": 4.9, "Pt": 19.3, "Cu": 12.3}}, "ground_state": {"method": "r²SCAN", "program": "our DFT code", "energy_above_hull_meV_per_atom": 0, "magnetic_order": "none"}, "run_times": {"this_property": ["Our DFT code, r²SCAN single point with Bader charges (8 atoms, 9×9×9 k-mesh): 24 s on 4 vCPUs (AMD EPYC)."]}}